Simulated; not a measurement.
{"formula": "Rb6AlP3", "space_group": "P2_1/m", "property": "orbital make-up of the electronic states", "method": {"name": "r²SCAN+rVV10, with Löwdin's projections of the states", "program": "our DFT code", "known_error": "In our tests on 61 crystals, our DFT code and VASP agreed within 0.05 eV on a centre and 1 point on a share nine times in ten, but another choice of orbitals often changes a share by 10 to 60% of itself, and typically moves a centre by 0.1 eV, or by 0.3 for an early metal's d and 0.7 for a metal's p."}, "notes": ["Our DFT code projects the states on free atoms' orbitals, made orthogonal by Löwdin's method, and our own script averages over energy, so counts and shares are approximate.", "A shell's centre is the mean energy of the middle 80% of its filled states, over all its element's atoms, and its marks are the means around their 10% and 90% points. Its count includes its share of the bonds, so a formally empty shell has one too.", "Energies are from the valence-band top, and states are counted down to −17 eV. A shell may have gaps between its marks, so its centre is a mean and needn't be a level. Weight in a distant band can pull a mark far out, and the centre too.", "The shares of the highest filled and the lowest empty state are means over any states that are degenerate with them. Those within 0.3 eV can differ, since a flatter band nearby can outweigh that state.", "These states are calculated without spin–orbit coupling, which would split Rb 4p."], "caution": "Some of these results are doubtful; see the notes after them.", "values": {"filled_shells": {"Rb 4p": {"electrons_per_atom": 6.0, "centre_eV": -12.4, "lower_mark_eV": -12.9, "upper_mark_eV": -11.8}, "Al 3p": {"electrons_per_atom": 2.0, "centre_eV": null, "lower_mark_eV": null, "upper_mark_eV": -1.5}, "P 3p": {"electrons_per_atom": 4.6, "centre_eV": -1.08, "lower_mark_eV": -2.7, "upper_mark_eV": -0.3}}, "shares_within_0.3_eV_of_the_valence_band_top_percent": {"P 3p": 90, "the rest": 10}, "shares_within_0.3_eV_of_the_conduction_band_bottom_percent": {"P 3p": 8, "Al 3p": 1, "the rest": 90}, "shares_of_the_highest_filled_state_percent": {"P 3p": 90, "the rest": 10}, "shares_of_the_lowest_empty_state_percent": {"P 3p": 2, "the rest": 97}}, "structure": {"cell": {"a": 9.739, "b": 5.848, "c": 11.35, "beta": 100.82}, "sites": [["Rb", "2e", 0.039, 0.25, 0.0732], ["Rb", "2e", 0.0551, 0.25, 0.4564], ["Rb", "2e", 0.3666, 0.25, 0.9809], ["Rb", "2e", 0.3878, 0.25, 0.3274], ["Rb", "2e", 0.403, 0.25, 0.6333], ["Rb", "2e", 0.7553, 0.25, 0.2211], ["Al", "2e", 0.825, 0.25, 0.721], ["P", "2e", 0.0673, 0.25, 0.7699], ["P", "2e", 0.687, 0.25, 0.8729], ["P", "2e", 0.7139, 0.25, 0.5203]], "relaxed_in": "r²SCAN+rVV10", "starting_structure": "a guess, made by putting other elements into another crystal's structure, and relaxing or resizing it with learned potentials"}, "ground_state": {"method": "r²SCAN+rVV10", "program": "our DFT code", "energy_above_hull_meV_per_atom": 0, "magnetic_order": "none"}, "notes_on_the_results": {"notes": ["Part of Al 3p lies far down, among the s bands, which pull its lower mark down to −9.2 eV, and can pull its centre too, which comes out at −3.95 eV, so neither is given as a value.", "The highest energy at which Rb 4p holds most of the states is −11.51 eV, and the next band begins 1.95 eV above that.", "The rest of the states lies in shells that aren't named, such as most elements' outer s, or in no orbital, as between the atoms. At the conduction-band bottom it is so large that the named shells are a poor description. Most metals' empty p shells aren't projected on, so their neighbours' counts and shares take in part of that weight.", "The remaining notes are on the crystal's structure and ground state.", "At its size, the gap in r²SCAN+rVV10 is typically 20 to 40% too narrow, by our tests, and can be under half the real one."]}, "run_times": {"this_property": ["Our DFT code, r²SCAN+rVV10 single point with density of states (20 atoms, 45 k-points, 300-point k-mesh for the density of states): 98 s on 16 vCPUs (Intel Xeon)."]}}